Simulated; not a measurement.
{"capacitor": "A film of polar (Pca2₁) Hf₀.₅Zr₀.₅O₂ (001), 8 cation planes thick, at the polar bulk's lattice, between RuAl(110) electrodes, polarised upwards, with one O vacancy in the outermost layer at the top face", "model": "It's a periodic stack at 0 K, which starts as one domain with abrupt, coherent interfaces, though the search may move their outermost anions. One slab of the electrode joins the film's top to the next image's bottom, which shorts the capacitor. The cell's area is 79.2 Å², each plane has 6 of the film's cations, and the electrodes are strained onto it. The alloy is one ordered arrangement, with the same composition in every layer, so its gap can differ from a random alloy's. Unless a change is named, the film starts stoichiometric, with each face ending in half of a plane of O, one for each outermost cation. Polarisation is counted from the cubic fluorite's, with every O kept between its two planes of cations.", "method": "Plane-wave PAW DFT in VASP 6.6.1 at 520 eV, with 2 irreducible k-points, Gaussian smearing of 0.15 eV and no spin. For each face the learned potential PET-MAD proposed structures, from a basin-hopping search of the registry and the outermost atoms' places, at one orientation of the electrode. Where it found several low ones, they were ranked by three DFT steps each, in a film of 6 cation planes whose middle was held as in the bulk. The whole stack's atoms and its third cell vector were then relaxed in r²SCAN+rVV10, with PET-MAD proposing the steps. Every other method is a single point on that structure. In that relaxed stack PET-MAD tried 18 anions to take. After three DFT steps its best starts had 0.00 eV, 0.77 eV, 0.00 eV (from the unrelaxed site), 0.00 eV and 0.81 eV over the one that was relaxed in r²SCAN+rVV10, as a neutral cell. The defect repeats every 79 Å² (1.3×10¹⁴ cm⁻²), with its nearest image 5.2 Å away. A defect can trade electrons with the electrodes, and a charged one is then a sheet of charge, which can cost more than a dilute one would. The O goes to O₂ at 0 K, with no zero-point energy or correction of the molecule's binding. Where atoms took each other's sites, the defect is given where it ended. The emptied site is carried with the cation planes beside it. The bands' shifts are those of the electrostatic potential at the cations. A barrier is the distance from the Fermi level to the film's band edge, extrapolated to its outermost cations along the straight line of the electrostatic potential at its middle's atoms, whose slope is the field. In a polar (001) fluorite that line is fitted with a tail from each face, which falls to 31% a plane, so its field is the one that the middle would have without the faces' distortions. r²SCAN+rVV10's edges are those of a crystal that repeats the film's middle, on a Γ-centred mesh and without spin–orbit coupling. A layer's offset is null where it lacks a fifth or more of the bulk's anions. The outermost layer has the O on both sides of the outermost cations.", "known_errors": "These energies have no measured values to be checked against. Faces of nearly the same energy can have very different barriers, and the search can miss a lower one. Between HfO₂, Hf₀.₅Zr₀.₅O₂ and ZrO₂ on one electrode, beyond the usual shift between those films, 30% of the barriers differed by over 0.25 eV (14% of their mean), and the worst by 2.5 eV, which can reverse the change on switching. So such a difference may come from the face that was found, and not from the film or electrode.", "numerical_checks": "The relaxation took 4 DFT points, and left a largest force of 0.021 eV/Å. A single point with spin ended with moments of up to 0.40 µB, on Ru, and an energy 0.018 eV a cell lower.", "the_film's_bulk": {"lattice": "stress-free", "atoms_in_its_cell": 12, "that_cell's_r²SCAN+rVV10_edges_A": [5.245, 5.035, 5.057], "angles_deg": [90.0, 90.0, 90.0], "gaps_eV": {"r²SCAN+rVV10": 4.59, "PBEsol": 4.03, "LDA": 3.97, "RPBE": 4.14, "TASK": 5.33, "HSE06": 5.75}, "the_polar_phase's_r²SCAN+rVV10_polarisation_across_the_film_uC_per_cm2": 54.7, "its_PBEsol_optical_permittivity": 5.22}, "the_electrodes": {"crystal": "CsCl-type RuAl", "face": "RuAl(110)", "r²SCAN+rVV10_bulk_a_b_c_A": [2.981, 2.981, 2.981], "principal_strains_to_fit_the_film_percent": [3.4, 1.6], "atomic_planes": 5, "atoms_in_its_first_plane": {"Al": 6, "Ru": 6}}, "energy_to_make_it_eV": {"r²SCAN+rVV10": 3.99, "PBEsol": 3.63, "LDA": 4.09, "RPBE": 3.17, "the_methods_agree_in_sign": "yes", "PBEsol_on_a_finer_k-mesh": 3.62, "r²SCAN+rVV10_with_spin": 3.98}, "without_the_defect": {"outcome": "It stays polar, with 100% of the bulk's polarisation across its middle.", "r²SCAN+rVV10_barriers_at_the_bottom_and_top_eV": {"for_electrons": [1.64, 1.68], "for_holes": [2.98, 2.94]}, "r²SCAN+rVV10_upward_field_MV_per_cm": 0.2}, "r²SCAN+rVV10_surroundings": {"the_emptied_site": {"height_above_the_bottom_cation_plane_A": 18.43, "its_nearest_atoms_before_A": "Al 1.83; Hf 2.14; Zr 2.22; Ru 2.31; O 2.43; O 2.70; O 2.95; O 2.96", "and_after_A": "Al 1.75; O 2.09; Hf 2.15; Zr 2.39; Ru 2.43; O 2.63; O 2.94"}, "electrons_that_the_electrode's_own_atoms_gain_at_the_bottom_and_top_by_Bader": [-0.04, 1.08], "cation_planes_from_the_bottom": {"height_A": [0.0, 2.5, 5.04, 7.56, 10.09, 12.61, 15.13, 17.54], "cations'_offset_above_their_layer's_anions_A": [null, 0.28, 0.29, 0.29, 0.3, 0.3, 0.31, null], "that_offset_in_the_bulk_A": [0.29, 0.29, 0.29, 0.29, 0.29, 0.29, 0.29, 0.29], "states_at_the_Fermi_level_per_eV_and_cation": [0.064, 0.0032, 0.00024, 1.9e-05, 3.9e-05, 0.00054, 0.0056, 0.12], "cations'_mean_Bader_charge_e": [2.49, 2.67, 2.67, 2.67, 2.67, 2.67, 2.66, 2.28], "that_offset_without_the_defect_A": [null, 0.28, 0.29, 0.29, 0.29, 0.29, 0.3, null], "the_defect's_shift_of_the_bands_against_the_Fermi_level_eV": [0.0, 0.0, 0.0, 0.0, 0.0, -0.02, -0.07, 0.04]}}, "r²SCAN+rVV10_structure": {"formula": "O95Hf24Zr24Al30Ru30", "cell_A": [[5.245, 0.0, 0.0], [0.005, 15.105, 0.0], [-2.241, 1.676, 30.894]], "only_these_atoms_are_printed": "those within 4.5 Å of the defect", "the_emptied_site_x_y_z_A": [0.58, 14.48, 18.43], "atoms_x_y_z_A": "Hf 5.09 14.92 15.08; Zr 2.40 12.65 15.11; O 0.51 11.88 15.42; O 1.01 1.45 15.68; O 3.82 1.15 16.25; O 3.91 13.65 16.37; O 1.22 14.08 16.48; Hf 0.04 2.36 17.30; Hf 0.13 12.59 17.52; O 4.74 10.67 17.54; Zr 2.76 14.98 17.59; O 2.09 11.98 17.60; O 1.84 1.68 18.22; Ru 2.01 12.05 19.77; Ru 3.83 14.50 19.81; Al 2.94 1.87 19.82; Ru 0.27 2.08 19.85; Al 1.12 14.47 20.09; Al 4.63 12.09 20.22; Al 4.66 0.76 21.94; Ru 2.06 0.72 21.96; Al 2.90 13.33 21.99; Ru 0.32 13.31 22.13"}, "run_times": ["r²SCAN+rVV10 relaxation of the film's bulk crystal in VASP (12 atoms): 974 s on 32 vCPUs (AMD EPYC).", "r²SCAN+rVV10, PBEsol, LDA, RPBE, TASK band edges of the film's bulk crystal in VASP (12 atoms): 110 s on 32 vCPUs (AMD EPYC).", "HSE06 band edges of the film's bulk crystal in VASP (12 atoms): 2,856 s on 32 vCPUs (AMD EPYC).", "r²SCAN+rVV10 Berry phases and PBEsol optical permittivity of the film's bulk crystal in VASP (12 atoms): 1,084 s on 32 vCPUs (AMD EPYC).", "r²SCAN+rVV10 relaxation of an electrode's bulk crystal in VASP (2 atoms): 301 s on 16 vCPUs (AMD EPYC).", "r²SCAN+rVV10 relaxation and single points of a molecule in VASP (2 atoms): 313 s on 16 vCPUs (AMD EPYC).", "search for an interface's structure with the learned potential PET-MAD, 2 runs (132 atoms): 756 to 844 s each on 32 vCPUs (AMD EPYC).", "first relaxation of a capacitor with the learned potential PET-MAD, 8 runs (168 to 204 atoms): 17 to 46 s each on 8 vCPUs (AMD EPYC, Intel Xeon).", "r²SCAN+rVV10 relaxation of a capacitor in VASP, with steps from PET-MAD, 13 runs (168 to 204 atoms): 2,172 to 5,950 s each on 32 vCPUs (AMD EPYC).", "search for a defect's site with the learned potential PET-MAD, 3 runs (204 atoms): 132 to 154 s each on 32 vCPUs (AMD EPYC, Intel Xeon).", "r²SCAN+rVV10 single point of a capacitor in VASP, with Bader charges by critic2, 2 runs (203 to 204 atoms): 1,305 to 1,327 s each on 32 vCPUs (Intel Xeon).", "PBEsol, LDA, RPBE single points of a capacitor in VASP, 2 runs (203 to 204 atoms): 1,977 to 3,024 s each on 32 vCPUs (AMD EPYC).", "PBEsol single point of a capacitor in VASP, 2 runs (203 to 204 atoms): 1,155 to 1,358 s each on 32 vCPUs (AMD EPYC, Intel Xeon).", "r²SCAN+rVV10 single point of a capacitor with spin in VASP, 2 runs (203 to 204 atoms): 3,271 to 3,331 s each on 32 vCPUs (AMD EPYC).", "TASK single point of a capacitor in VASP (204 atoms): 1,861 s on 32 vCPUs (AMD EPYC).", "r²SCAN+rVV10 band edges and Berry phase of a crystal that repeats the film's middle in VASP (12 atoms): 102 s on 32 vCPUs (AMD EPYC)."]}